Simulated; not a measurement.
{"material": "amorphous Si₅₃Mg₃₂Al₁₅ oxide", "family": "silicate, aluminate and oxynitride glasses", "design": {"Al": 15, "Mg": 32, "Sr": 0, "La": 0, "Y": 0, "Sc": 0, "Ta": 0, "Ti": 0, "nitrogen": 0}, "nominal_atomic_percent": {"Si": 20.34, "Mg": 12.28, "Al": 5.76, "O": 61.61}, "method": "One small cell of this glass, which a learned potential quenched from the melt. r²SCAN in the DFT code relaxed the atoms without spin, in a cell whose volume the potential had set, and HSE06 was run on the result. A gap lies between a cell's highest filled and lowest empty levels at Γ, so tail and defect states count. The formation energy is from the elements' crystals and O₂ and N₂ molecules, with no correction. The quench is many orders of magnitude faster than any real melt's, and the glass has no hydrogen or pores, so a deposited film may be denser or lighter. This composition may crystallise or unmix when it is really melted.", "check_against_measurements": "None of these values has been checked against measurements.", "atoms_in_the_cell": {"Al": 4, "Mg": 10, "O": 48, "Si": 16}, "shows_crystalline_order": false, "formation_energy_ev_per_atom": -2.93, "r2scan_gap_ev": 4.513, "hse06_gap_ev": 5.613, "relaxation": {"converged": true, "steps": 6, "energy_change_ev": -0.094, "largest_force_left_ev_per_angstrom": 0.027}, "structure_from_the_learned_potential": {"cubic_cell_side_angstrom": 10.095, "positions_angstrom": {"Al": [[4.956, 6.924, 8.848], [10.01, 7.785, 10.082], [8.589, 5.734, 4.034], [7.992, 8.494, 4.546]], "Mg": [[2.17, 6.022, 0.414], [4.804, 1.718, 0.384], [2.482, 2.991, 5.655], [6.599, 5.25, 6.475], [1.248, 1.181, 7.638], [4.991, 7.876, 4.716], [1.722, 2.947, 0.535], [4.282, 9.977, 7.579], [0.266, 8.066, 6.846], [1.782, 6.57, 4.812]], "O": [[1.421, 4.375, 1.823], [7.329, 9.495, 8.053], [8.499, 4.953, 5.579], [8.717, 4.695, 2.478], [9.859, 10.028, 7.434], [6.421, 9.335, 4.789], [0.638, 2.371, 9.097], [3.003, 10.084, 3.608], [4.243, 5.638, 7.945], [3.064, 1.739, 1.366], [0.668, 3.408, 6.078], [6.517, 6.951, 7.963], [6.704, 5.335, 0.799], [8.373, 7.949, 6.222], [9.096, 7.552, 8.626], [2.287, 1.021, 5.935], [4.203, 8.47, 8.934], [1.468, 8.537, 5.348], [8.47, 1.17, 2.025], [5.459, 5.837, 4.987], [4.701, 4.814, 2.532], [3.102, 4.484, 4.671], [8.812, 3.68, 0.207], [7.57, 7.041, 3.748], [8.287, 1.868, 8.452], [1.639, 7.78, 9.516], [0.234, 6.049, 3.629], [9.473, 9.041, 0.993], [0.652, 6.103, 6.419], [6.718, 3.004, 1.68], [9.258, 4.386, 7.953], [3.493, 6.886, 3.788], [4.328, 6.357, 0.388], [5.845, 0.572, 1.51], [2.51, 0.128, 8.658], [3.935, 9.044, 5.885], [7.859, 0.994, 6.034], [5.254, 1.389, 6.088], [6.593, 1.71, 3.85], [9.168, 9.388, 3.665], [5.175, 1.363, 8.6], [0.891, 0.66, 2.224], [4.671, 3.851, 9.99], [3.703, 3.115, 7.474], [6.287, 3.59, 7.317], [2.881, 9.258, 1.107], [0.151, 6.339, 0.941], [2.289, 4.471, 9.364]], "Si": [[3.687, 4.315, 8.637], [0.208, 5.318, 2.174], [8.384, 0.558, 7.515], [2.5, 0.407, 2.116], [9.515, 10.034, 2.244], [7.785, 7.953, 7.765], [4.211, 5.419, 4.003], [9.302, 3.066, 8.883], [6.505, 0.833, 5.176], [2.776, 8.969, 9.606], [5.268, 2.419, 7.407], [9.917, 4.7, 6.483], [5.097, 5.057, 1.004], [6.9, 1.461, 2.264], [7.722, 4.158, 1.244], [2.602, 9.693, 5.175]]}}, "structure_relaxed_by_dft": {"cubic_cell_side_angstrom": 10.095, "positions_angstrom": {"Al": [[4.936, 6.918, 8.809], [9.994, 7.822, 10.071], [8.626, 5.749, 4.075], [8.012, 8.506, 4.542]], "Mg": [[2.143, 6.032, 0.32], [4.832, 1.709, 0.403], [2.466, 2.981, 5.625], [6.58, 5.227, 6.454], [1.225, 1.226, 7.608], [5.003, 7.882, 4.65], [1.731, 2.937, 0.548], [4.253, 9.997, 7.538], [0.27, 8.057, 6.861], [1.807, 6.556, 4.846]], "O": [[1.416, 4.386, 1.807], [7.323, 9.486, 8.087], [8.524, 4.92, 5.597], [8.723, 4.748, 2.481], [9.86, 10.025, 7.478], [6.436, 9.34, 4.775], [0.617, 2.359, 9.135], [2.993, 10.04, 3.581], [4.251, 5.62, 7.895], [3.082, 1.717, 1.355], [0.688, 3.356, 6.208], [6.504, 6.957, 7.924], [6.686, 5.337, 0.805], [8.384, 7.956, 6.226], [9.073, 7.53, 8.624], [2.297, 1.004, 5.912], [4.172, 8.466, 8.892], [1.476, 8.52, 5.366], [8.476, 1.195, 2.024], [5.456, 5.812, 4.96], [4.648, 4.805, 2.511], [3.067, 4.512, 4.684], [8.815, 3.685, 0.248], [7.595, 7.043, 3.764], [8.269, 1.869, 8.487], [1.61, 7.799, 9.418], [0.267, 6.037, 3.646], [9.493, 9.091, 0.969], [0.655, 6.075, 6.445], [6.717, 3.027, 1.728], [9.236, 4.387, 7.995], [3.494, 6.883, 3.78], [4.321, 6.343, 0.347], [5.85, 0.597, 1.571], [2.512, 0.165, 8.627], [3.946, 9.026, 5.856], [7.87, 0.98, 6.077], [5.26, 1.363, 6.103], [6.647, 1.728, 3.893], [9.179, 9.394, 3.654], [5.188, 1.341, 8.613], [0.901, 0.696, 2.225], [4.662, 3.835, 9.982], [3.709, 3.093, 7.474], [6.29, 3.58, 7.317], [2.818, 9.243, 1.064], [0.199, 6.395, 0.954], [2.284, 4.459, 9.322]], "Si": [[3.691, 4.301, 8.609], [0.229, 5.346, 2.179], [8.381, 0.551, 7.563], [2.496, 0.392, 2.096], [9.527, 10.07, 2.241], [7.78, 7.961, 7.755], [4.192, 5.419, 4.001], [9.285, 3.06, 8.92], [6.527, 0.826, 5.199], [2.744, 8.989, 9.556], [5.28, 2.402, 7.412], [9.925, 4.672, 6.538], [5.077, 5.051, 0.991], [6.913, 1.482, 2.303], [7.721, 4.178, 1.271], [2.605, 9.674, 5.162]]}}, "run_times": ["a learned potential's quench at 7 K/ps in LAMMPS, 4 melts to a run, 4 runs (399 to 401 atoms): 3,606 to 3,972 s each on 4 vCPUs (AMD EPYC).", "a learned potential's quench of 6 small cells in LAMMPS (78 atoms): 315 s on 4 vCPUs (AMD EPYC).", "r²SCAN relaxation, 6 runs (78 to 81 atoms): 30 to 50 s each on 16 vCPUs (Intel Xeon).", "r²SCAN single point, 6 runs (78 to 81 atoms): 8 to 13 s each on 16 vCPUs (Intel Xeon).", "HSE06 single point, 6 runs (78 to 81 atoms): 18 to 32 s each on 16 vCPUs (Intel Xeon)."]}